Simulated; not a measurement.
{"subject": "a clean grain boundary", "material": "TaC (rock salt)", "boundary": "Σ9 (221)[1-10] symmetric tilt boundary", "method": "Plane-wave PAW DFT in our DFT code, at 0 K, without vibrations or spin–orbit coupling. The cell is a periodic bicrystal of 64 atoms, with two equivalent boundaries about 12 Å apart. r²SCAN relaxed its atoms (to 0.01 eV/Å, from a shaken start in place of the program's test for saddles) and its third vector, with the other two held at r²SCAN's bulk lattice. The boundary's energy is the bicrystal's excess over the perfect crystal, on the same k-points in the plane. The work of separation is the energy to part one boundary into two faces in 2 times its repeat, so it has no plastic work and no larger reconstruction. The faces are as the cut leaves them, and may keep part of the boundary. They may also be rough, or rebuild within that repeat as they relax. r²SCAN relaxed the faces on a coarser mesh, and their energy is on one as fine as the bicrystal's. Wherever its k-points in the plane aren't the bicrystal's, the work counts from a further single point of the bicrystal on them. The values in PBEsol and RPBE are single points on r²SCAN's structures, scaled evenly to each method's own bulk volume. The bicrystal's mesh has 112 k-points, a Gaussian smearing of 0.15 eV is extrapolated to none, and the smooth cutoff's middle is 450 eV in r²SCAN, 450 eV in PBEsol and 450 eV in RPBE. The search for lower electronic states was on for these energies.", "search": "Potentials only proposed the structures. 410 trials, many with annealing, varied the grains' slide and the boundary's number of atoms, in repeats of up to 2 coincidence cells, at the crystal's own composition. Most ran on the learned potential NEP89, and the learned potential PET-MAD ranked the best. The first two searches, which were independent, ended on the same energy. r²SCAN relaxed 5 candidates, and this is the lowest that ended soundly, or the simplest within 0.003 J/m² plus 0.7% of it. The cut is the weakest that the potential found in 709 trials, in the boundary's own repeat and a larger one. It tried flat and wavy cuts, and others from annealing which side each atom goes to, on a fitted count of broken bonds.", "lab_check": "Our energies of conducting compounds' boundaries have no lab check, as we found no usable measurement.", "our_tests": "These are of samples from all our crystals. Of 62 boundaries searched again, about three times as long and from other seeds, 4 fell by 3 to 5% in energy and no other by over 1%. In 30, grains 1.7 times as thick changed the energy by 1.3% on average (at most 6.5%), and the excess volume by 0.03 Å (10% of its mean). Relaxing 13 again, with no symmetry and the program's own tolerances and test for saddles, left 12 within 0.5%, while one grain of the other transformed. On six, VASP's r²SCAN was within 3% of our DFT code's in the work of separation, and in the energy within 4%, or 0.003 J/m² for a twin of 0.02.", "doubts": ["Its work of separation is an upper bound, as a larger repeat or a further search may find a weaker cut."], "geometry": {"relation": "The upper grain is the lower one turned by 180° about the boundary's normal.", "disorientation_deg": 38.9, "lower_grain's_directions": {"x": "[1-10]", "y": "[11-4]"}, "r²SCAN_lattice_constants_A": [4.462, 4.462, 4.462], "in_series": ["symmetric tilt about [1-10], at 141.1° (the tilt angle, which is 0° on (001))", "the misorientation of the (114) twin, on other planes through [1-10], at 90° (the plane's inclination to (114))"]}, "boundary_energy_J_m2": {"r²SCAN": 2.394, "PBEsol": 2.423, "RPBE": 2.191}, "work_of_separation_J_m2": {"r²SCAN": 4.27, "PBEsol": 4.6, "RPBE": 3.51}, "agreement": "The methods agree on the sign of the boundary's energy, and span 10% of r²SCAN's value. The methods agree on the sign of the work of separation, and span 26% of r²SCAN's value.", "r²SCAN_plain_faces": {"about": "r²SCAN relaxed the perfect crystal's slab, 14 Å thick or more and in its smallest repeat, at the flat cut on this plane that the potential found weakest. Where the grains' planes differ, it's the mean of their two slabs. They weren't rebuilt, and here lie well above the faces that the boundary's own cut leaves. The work to those faces is the work of that cleaving less the boundary's energy.", "work_of_cleaving_the_perfect_crystal_J_m2": 7.34, "work_of_separation_to_those_faces_J_m2": 4.95}, "r²SCAN_form": {"about": "A bond joins unlike atoms within 2.79 Å, so any between like atoms go uncounted. An atom is disturbed if its nearest shells, of twelve or more atoms, lie, as a root mean square, over a tenth of the shortest bond from their places in either grain. A hole's radius is the distance from its middle to the nearest nucleus. Counts are for one boundary.", "excess_volume_A3_per_A2": 0.29, "repeat_in_coincidence_cells": 1, "repeat's_area_A2": 29.9, "the_boundary's_plane_is": "a mirror", "disturbed_atoms_per_nm2": 46.9, "net_bonds_missing_per_nm2": 13.4, "bonds_cut_in_separation_per_nm2": 33.5, "shortest_distances_A": {"bicrystal": {"C–C": 1.44, "C–Ta": 2.08, "Ta–Ta": 2.58}, "bulk": {"C–C": 3.16, "C–Ta": 2.23, "Ta–Ta": 3.16}}, "roomiest_hole's_radius_A": {"bicrystal": 2.1, "bulk": 1.93}}, "r²SCAN_sites": {"about": "The 11 most disturbed of the boundary's unlike sites, and then the bulk's.", "columns": ["element", "height_over_the_boundary_A", "in_each_repeat", "bonds", "shortest_bond_A", "mean_bond_A", "voronoi_volume_A3", "bader_charge_e"], "rows": [["C", 0.0, 1, 6, 2.31, 2.32, 12.9, -1.85], ["Ta", 0.0, 1, 6, 2.25, 2.27, 12.7, 1.85], ["Ta", 1.29, 2, 4, 2.08, 2.15, 13.1, 1.36], ["C", 0.72, 2, 4, 2.25, 2.28, 11.3, -1.21], ["Ta", 1.56, 2, 6, 2.24, 2.28, 11.8, 1.95], ["C", 1.58, 2, 6, 2.13, 2.24, 11.3, -2.0], ["C", 2.51, 2, 6, 2.08, 2.18, 10.3, -2.0], ["Ta", 2.29, 2, 6, 2.19, 2.24, 11.3, 1.99], ["Ta", 3.16, 2, 6, 2.17, 2.25, 11.3, 1.91], ["Ta", 3.92, 2, 6, 2.18, 2.22, 10.9, 1.98], ["C", 3.07, 2, 6, 2.23, 2.24, 11.2, -2.01], ["Ta", "bulk", null, 6, 2.23, 2.23, 11.1, 2.01], ["C", "bulk", null, 6, 2.23, 2.23, 11.1, -2.01]]}, "r²SCAN_other_forms": [{"repeat_in_coincidence_cells": 1, "boundary_energy_J_m2": 2.395, "excess_volume_A3_per_A2": 0.42}, {"repeat_in_coincidence_cells": 2, "boundary_energy_J_m2": 2.455, "excess_volume_A3_per_A2": 0.51}], "r²SCAN_structure": {"about": "The relaxed bicrystal, in Cartesian Å. One boundary lies at z = 12.19, and the other at about 0.", "cell": [[3.155, 0.0, 0.0], [0.0, 9.465, 0.0], [0.0, 0.0, 24.375]], "atoms": ["C 0.00 2.44 0.00", "Ta 1.58 7.42 0.00", "C 1.58 5.28 0.72", "Ta 0.00 0.52 1.29", "Ta 1.58 3.13 1.56", "C 0.00 7.88 1.58", "Ta 0.00 5.80 2.29", "C 1.58 1.10 2.51", "C 0.00 3.70 3.07", "Ta 1.58 8.36 3.16", "C 1.58 6.28 3.79", "Ta 0.00 1.64 3.92", "Ta 1.58 4.23 4.55", "C 0.00 8.94 4.64", "Ta 0.00 6.78 5.31", "C 1.58 2.14 5.40", "C 0.00 4.73 6.09", "Ta 1.58 0.00 6.09", "C 1.58 7.33 6.78", "Ta 0.00 2.68 6.88", "C 0.00 0.53 7.55", "Ta 1.58 5.24 7.64", "Ta 0.00 7.82 8.27", "C 1.58 3.18 8.40", "Ta 1.58 1.10 9.02", "C 0.00 5.77 9.12", "C 1.58 8.36 9.67", "Ta 0.00 3.66 9.90", "C 0.00 1.59 10.61", "Ta 1.58 6.33 10.63", "Ta 0.00 8.94 10.90", "C 1.58 4.18 11.47", "C 0.00 7.02 12.19", "Ta 1.58 2.05 12.19", "C 1.58 4.18 12.91", "Ta 0.00 8.94 13.48", "Ta 1.58 6.33 13.75", "C 0.00 1.59 13.77", "Ta 0.00 3.66 14.48", "C 1.58 8.36 14.70", "C 0.00 5.77 15.25", "Ta 1.58 1.10 15.35", "C 1.58 3.18 15.97", "Ta 0.00 7.82 16.10", "Ta 1.58 5.24 16.74", "C 0.00 0.53 16.83", "Ta 0.00 2.68 17.50", "C 1.58 7.33 17.59", "C 0.00 4.73 18.28", "Ta 1.58 0.00 18.28", "C 1.58 2.14 18.97", "Ta 0.00 6.78 19.07", "C 0.00 8.94 19.74", "Ta 1.58 4.23 19.82", "Ta 0.00 1.64 20.46", "C 1.58 6.28 20.59", "Ta 1.58 8.36 21.21", "C 0.00 3.70 21.31", "C 1.58 1.10 21.86", "Ta 0.00 5.80 22.08", "C 0.00 7.88 22.79", "Ta 1.58 3.13 22.81", "Ta 0.00 0.52 23.09", "C 1.58 5.28 23.65"]}, "notes_on_the_results": {"doubts": ["In r²SCAN the cleaved cell is spin-polarised."]}, "run_times": ["search for the boundary's low forms, on the learned potential NEP89 (in LAMMPS) and the learned potential PET-MAD, 2 runs: 382 to 387 s each on 16 vCPUs (AMD EPYC).", "r²SCAN relaxation of the bulk, in our DFT code (2 atoms): 16 s on 16 vCPUs (AMD EPYC).", "r²SCAN relaxation of one form of the boundary, with single points of it and of the perfect crystal, in our DFT code, 4 runs (64 to 68 atoms): 391 to 776 s each on 16 vCPUs (AMD EPYC 9755, Intel Xeon 6975P-C).", "r²SCAN relaxation of one form of the boundary, with single points of it and of the perfect crystal, in our DFT code (132 atoms): 1,207 s on 32 vCPUs (AMD EPYC 9755).", "r²SCAN single points of the bicrystal and the perfect crystal, in our DFT code, 2 runs (34 to 64 atoms): 486 to 1,310 s each on 16 vCPUs (AMD EPYC, Intel Xeon 6975P-C).", "search for the weakest cut, on the learned potential PET-MAD, 2 runs (64 to 128 atoms): 91 to 191 s each on 16 vCPUs (AMD EPYC).", "r²SCAN relaxation and single point of the cleaved cell, in our DFT code, 3 runs (38 to 64 atoms): 322 to 2,376 s each on 16 vCPUs (AMD EPYC, Intel Xeon).", "search for the weakest cut, by annealing on broken bonds and then on the learned potential PET-MAD, 2 runs (64 to 128 atoms): 163 to 725 s each on 16 vCPUs (Intel Xeon).", "r²SCAN relaxation and single point of the cleaved cell, in our DFT code (128 atoms): 146 s on one H100.", "r²SCAN single point of the bicrystal, on the k-points of its wider cleaved cell, in our DFT code (64 atoms): 21 s on one H100.", "PBEsol relaxation of the bulk, in our DFT code (2 atoms): 16 s on 16 vCPUs (AMD EPYC).", "PBEsol single points of the bicrystal and the perfect crystal, in our DFT code (64 atoms): 925 s on 16 vCPUs (Intel Xeon).", "PBEsol single point of the cleaved cell, in our DFT code (128 atoms): 45 s on one H100.", "PBEsol single point of the bicrystal, on the k-points of its wider cleaved cell, in our DFT code (64 atoms): 21 s on one H100.", "RPBE relaxation of the bulk, in our DFT code (2 atoms): 18 s on 16 vCPUs (AMD EPYC).", "RPBE single points of the bicrystal and the perfect crystal, in our DFT code (64 atoms): 405 s on 16 vCPUs (Intel Xeon).", "RPBE single point of the cleaved cell, in our DFT code (128 atoms): 73 s on one H100.", "RPBE single point of the bicrystal, on the k-points of its wider cleaved cell, in our DFT code (64 atoms): 18 s on one H100.", "r²SCAN single points of the bicrystal and the perfect crystal, in our DFT code (132 atoms): 1,331 s on 32 vCPUs (AMD EPYC).", "search for the perfect crystal's weakest flat cut, on the learned potential PET-MAD (38 atoms): 33 s on 8 vCPUs (AMD EPYC)."]}